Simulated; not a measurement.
{"material": "amorphous Si₄₄Ta₂₉Mg₂₇ oxide", "family": "silicate, aluminate and oxynitride glasses", "design": {"Al": 0, "Mg": 27, "Sr": 0, "La": 0, "Y": 0, "Sc": 0, "Ta": 29, "Ti": 0, "nitrogen": 0}, "nominal_atomic_percent": {"Si": 15.3, "Ta": 10.09, "Mg": 9.39, "O": 65.22}, "method": "One small cell of this glass, which a learned potential quenched from the melt. r²SCAN in the DFT code relaxed the atoms without spin, in a cell whose volume the potential had set, and HSE06 was run on the result. A gap lies between a cell's highest filled and lowest empty levels at Γ, so tail and defect states count. The formation energy is from the elements' crystals and O₂ and N₂ molecules, with no correction. The quench is many orders of magnitude faster than any real melt's, and the glass has no hydrogen or pores, so a deposited film may be denser or lighter. This composition may crystallise or unmix when it is really melted.", "check_against_measurements": "None of these values has been checked against measurements.", "atoms_in_the_cell": {"Mg": 7, "O": 51, "Si": 12, "Ta": 8}, "shows_crystalline_order": false, "formation_energy_ev_per_atom": -2.926, "r2scan_gap_ev": 4.003, "hse06_gap_ev": 5.141, "relaxation": {"converged": true, "steps": 14, "energy_change_ev": -0.269, "largest_force_left_ev_per_angstrom": 0.028}, "structure_from_the_learned_potential": {"cubic_cell_side_angstrom": 10.316, "positions_angstrom": {"Mg": [[7.86, 6.265, 9.848], [2.159, 0.56, 6.984], [6.382, 7.131, 4.865], [1.667, 0.65, 0.104], [1.808, 3.68, 3.076], [8.045, 0.499, 9.778], [10.002, 9.622, 1.847]], "O": [[5.867, 1.756, 2.633], [6.121, 1.082, 10.254], [8.625, 1.849, 8.355], [3.333, 4.619, 0.183], [3.929, 0.868, 7.747], [8.032, 4.036, 2.818], [9.633, 7.21, 9.688], [8.041, 2.201, 0.994], [2.181, 9.27, 5.771], [0.05, 2.66, 3.028], [1.634, 3.98, 4.927], [8.005, 8.126, 5.868], [8.635, 9.269, 8.511], [0.845, 8.418, 7.844], [2.782, 6.843, 6.718], [2.861, 8.671, 3.166], [7.768, 8.897, 3.524], [9.204, 4.354, 5.192], [7.25, 6.895, 8.216], [4.776, 4.96, 6.766], [8.897, 1.768, 5.738], [5.012, 9.341, 1.57], [0.266, 3.32, 7.418], [5.378, 7.651, 3.303], [0.192, 9.6, 10.256], [7.002, 0.274, 6.94], [6.631, 4.994, 4.987], [0.019, 9.554, 3.938], [3.866, 6.964, 1.277], [3.496, 1.918, 0.134], [8.091, 9.818, 1.134], [4.166, 6.505, 8.879], [5.348, 7.548, 6.562], [5.719, 9.197, 8.865], [6.701, 2.96, 6.768], [0.427, 7.303, 5.498], [0.031, 2.663, 10.216], [3.047, 9.631, 9.943], [8.327, 6.422, 3.868], [3.592, 0.986, 3.883], [7.083, 7.144, 1.016], [3.649, 3.195, 2.447], [1.775, 6.633, 10.208], [4.91, 3.065, 4.807], [5.612, 3.49, 0.734], [0.848, 4.784, 1.82], [1.312, 1.306, 5.291], [0.993, 1.079, 8.462], [1.387, 0.453, 2.131], [10.136, 7.589, 2.277], [9.066, 5.073, 0.546]], "Si": [[3.984, 3.298, 0.781], [5.724, 3.944, 5.908], [10.071, 8.659, 9.036], [10.251, 2.273, 8.617], [3.35, 6.232, 10.254], [6.432, 2.142, 1.143], [4.549, 2.204, 3.5], [4.289, 6.475, 7.24], [4.141, 8.151, 2.351], [1.591, 7.918, 6.463], [7.761, 1.68, 6.875], [8.088, 4.859, 4.183]], "Ta": [[1.922, 10.266, 3.856], [4.476, 0.253, 9.369], [0.216, 2.972, 5.519], [6.82, 8.681, 1.91], [9.464, 3.414, 1.586], [0.217, 6.359, 0.935], [9.298, 8.01, 4.432], [6.992, 8.576, 7.548]]}}, "structure_relaxed_by_dft": {"cubic_cell_side_angstrom": 10.316, "positions_angstrom": {"Mg": [[7.859, 6.209, 9.867], [2.121, 0.525, 7.006], [6.348, 7.106, 4.839], [1.641, 0.536, 0.123], [1.83, 3.814, 3.127], [7.753, 0.37, 9.422], [9.871, 9.624, 1.866]], "O": [[5.838, 1.762, 2.591], [6.099, 1.17, 10.209], [8.645, 1.913, 8.4], [3.305, 4.621, 0.196], [3.897, 0.771, 7.776], [8.073, 4.083, 2.843], [9.64, 7.108, 9.647], [8.035, 2.276, 1.072], [2.177, 9.235, 5.767], [0.076, 2.764, 3.109], [1.662, 4.017, 4.987], [7.882, 8.253, 5.778], [8.693, 9.161, 8.426], [0.902, 8.383, 7.879], [2.757, 6.797, 6.696], [2.89, 8.699, 3.099], [7.969, 8.996, 3.3], [9.235, 4.36, 5.213], [7.284, 6.855, 8.201], [4.741, 4.932, 6.755], [8.902, 1.778, 5.77], [5.031, 9.369, 1.463], [0.357, 3.251, 7.431], [5.447, 7.786, 3.287], [0.248, 9.419, 0.007], [7.025, 0.347, 7.2], [6.623, 4.984, 4.999], [0.068, 9.522, 4.014], [3.965, 6.948, 1.286], [3.492, 1.891, 0.126], [8.04, 9.85, 0.868], [4.158, 6.49, 8.88], [5.333, 7.512, 6.581], [5.821, 9.182, 8.934], [6.686, 2.976, 6.77], [0.348, 7.322, 5.541], [0.063, 2.702, 10.255], [3.052, 9.576, 9.959], [8.25, 6.448, 3.929], [3.591, 0.976, 3.83], [7.082, 7.16, 0.995], [3.622, 3.208, 2.436], [1.809, 6.682, 10.276], [4.903, 3.053, 4.793], [5.592, 3.523, 0.726], [0.823, 4.838, 1.85], [1.325, 1.309, 5.257], [0.97, 1.017, 8.535], [1.312, 0.445, 2.168], [10.133, 7.571, 2.331], [9.074, 5.097, 0.596]], "Si": [[3.974, 3.29, 0.765], [5.71, 3.931, 5.901], [10.093, 8.574, 9.047], [10.273, 2.256, 8.67], [3.364, 6.239, 10.282], [6.436, 2.178, 1.116], [4.534, 2.208, 3.467], [4.254, 6.444, 7.24], [4.204, 8.201, 2.313], [1.574, 7.895, 6.464], [7.79, 1.727, 6.908], [8.105, 4.866, 4.229]], "Ta": [[1.924, 10.251, 3.859], [4.453, 0.229, 9.404], [0.259, 2.974, 5.522], [6.859, 8.744, 1.788], [9.482, 3.44, 1.621], [0.218, 6.397, 0.952], [9.262, 8.039, 4.425], [6.974, 8.507, 7.552]]}}, "run_times": ["a learned potential's quench at 7 K/ps in LAMMPS, 4 melts to a run, 4 runs (397 to 399 atoms): 3,534 to 4,648 s each on 4 vCPUs (AMD EPYC).", "a learned potential's quench of 6 small cells in LAMMPS (80 atoms): 268 s on 4 vCPUs (AMD EPYC).", "r²SCAN relaxation, 6 runs (78 to 80 atoms): 56 to 125 s each on 16 vCPUs (Intel Xeon).", "r²SCAN single point, 6 runs (78 to 80 atoms): 6 to 19 s each on 16 vCPUs (AMD EPYC, Intel Xeon).", "HSE06 single point, 6 runs (78 to 80 atoms): 11 to 40 s each on 16 vCPUs (AMD EPYC, Intel Xeon)."]}